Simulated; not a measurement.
{"formula": "LaRuSn2", "space_group": "P2_1/m", "property": "Bader charges", "method": {"name": "r²SCAN, with Bader's analysis of the density", "program": "our DFT code", "known_error": "In our tests on over 100 crystals, our DFT code's and VASP's mean charges of an element differed by 0.01 e in the median, and by about 0.3 e at most, in perchlorates, where our DFT code's match a calculation with all the electrons."}, "notes": ["Sites are numbered by element in the order of the structure's list, and are given only where an element's atoms differ by 0.05 e or more.", "A Bader charge is not an oxidation state: in a salt it's usually smaller, and in an alloy it also counts how the atoms share the space.", "Our own script averages the atoms' charges, and gives any maximum of the density on a bond between two like atoms of a non-metal or metalloid to those atoms.", "Electrons between the atoms, as in an electride, count as an atom's unless the density has a maximum there.", "The values leave out spin–orbit coupling."], "values": {"mean_charges_e": {"La": 1.5, "Ru": -0.97, "Sn": -0.27}, "charges_of_unlike_sites_e": {"Sn1": -0.63, "Sn2": 0.1}, "mean_basin_volumes_Å3": {"La": 24.6, "Ru": 22.3, "Sn": 26.9}}, "structure": {"cell": {"a": 4.877, "b": 4.731, "c": 9.063, "beta": 105.43}, "sites": [["La", "2e", 0.0669, 0.25, 0.216], ["Ru", "2e", 0.2232, 0.25, 0.6103], ["Sn", "2e", 0.4898, 0.25, 0.8987], ["Sn", "2e", 0.6826, 0.25, 0.4975]], "relaxed_in": "r²SCAN", "starting_structure": "a guess, made by putting other elements into another crystal's structure, and relaxing or resizing it with learned potentials"}, "ground_state": {"method": "r²SCAN", "program": "our DFT code", "energy_above_hull_meV_per_atom": 23, "magnetic_order": "none"}, "run_times": {"this_property": ["Our DFT code, r²SCAN single point with Bader charges (8 atoms, 480 k-points): 19 s on 16 vCPUs (Intel Xeon)."]}}